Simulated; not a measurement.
{"material": "amorphous Si₁₉Ga₁₄Ge₇Se₆₀", "family": "chalcogenide glasses", "design": {"Ge": 7, "As": 0, "Sb": 0, "Si": 19, "Ga": 14, "chalcogens": {"Se": 100}}, "nominal_atomic_percent": {"Si": 19, "Ga": 14, "Ge": 7, "Se": 60.0}, "method": "One small cell of this glass, which a learned potential quenched from the melt. r²SCAN-D3 in the DFT code relaxed the atoms without spin, in a cell whose volume the potential had set, and HSE06 was run on the result. A gap lies between a cell's highest filled and lowest empty levels at Γ. The gap without tail states leaves about four orbitals per hundred atoms out of each band. The formation energy is from the elements' crystals, with no correction. The quench is many orders of magnitude faster than any real melt's, and the glass has no hydrogen or pores, so a deposited film may be denser or lighter. This composition may crystallise or unmix when it is really melted. In tests r²SCAN-D3 lowered the potential's resting cells by 20 to 75 meV/atom, so the potential's structures are approximate.", "check_against_measurements": "None of these values has been checked against measurements.", "atoms_in_the_cell": {"Ga": 12, "Ge": 6, "Se": 49, "Si": 15}, "shows_crystalline_order": false, "formation_energy_ev_per_atom": -0.396, "r2scan_gap_ev": 0.797, "r2scan_gap_without_tail_states_ev": 1.921, "hse06_gap_ev": 1.228, "hse06_gap_without_tail_states_ev": 2.392, "relaxation": {"converged": true, "steps": 14, "energy_change_ev": -4.351, "largest_force_left_ev_per_angstrom": 0.045}, "structure_from_the_learned_potential": {"cubic_cell_side_angstrom": 13.379, "positions_angstrom": {"Ga": [[11.994, 12.642, 6.049], [5.282, 3.426, 7.032], [1.465, 1.397, 6.176], [4.44, 8.584, 2.611], [8.288, 8.854, 3.401], [1.658, 2.903, 2.684], [2.004, 11.479, 7.699], [3.927, 2.57, 0.66], [10.741, 11.848, 2.071], [2.068, 6.393, 1.989], [3.916, 0.7, 3.196], [9.21, 1.761, 7.866]], "Ge": [[0.336, 8.097, 12.859], [1.992, 9.766, 0.636], [9.15, 5.578, 1.949], [0.425, 6.78, 6.88], [7.557, 3.923, 0.484], [12.253, 8.129, 10.694]], "Se": [[10.572, 1.213, 5.707], [10.951, 0.802, 1.499], [10.715, 4.791, 5.086], [4.613, 10.127, 0.66], [10.313, 8.104, 4.433], [11.636, 7.317, 8.252], [1.904, 6.052, 12.903], [12.45, 11.373, 3.955], [8.292, 7.973, 1.127], [4.63, 6.238, 1.915], [1.476, 0.724, 3.835], [4.339, 5.427, 5.678], [10.447, 10.856, 6.999], [4.392, 0.16, 0.705], [1.948, 0.105, 10.927], [0.645, 4.949, 3.188], [10.637, 3.503, 8.59], [12.118, 7.203, 1.079], [11.168, 10.564, 0.084], [0.723, 9.467, 6.814], [0.262, 13.252, 7.698], [7.924, 6.484, 6.991], [0.366, 3.503, 6.524], [8.147, 12.61, 12.888], [5.115, 3.93, 12.491], [7.359, 5.323, 3.623], [5.451, 7.256, 11.589], [1.987, 8.709, 2.924], [4.837, 8.145, 7.863], [9.993, 7.803, 11.453], [4.099, 3.132, 3.017], [8.827, 11.306, 3.553], [1.799, 6.242, 8.87], [1.007, 11.966, 0.987], [6.453, 10.509, 10.826], [1.504, 2.273, 0.237], [7.476, 1.984, 1.956], [5.826, 13.317, 4.358], [6.266, 11.937, 7.599], [3.153, 11.387, 5.627], [5.802, 0.973, 10.472], [9.161, 13.269, 9.365], [6.051, 8.864, 4.521], [7.53, 2.759, 6.227], [3.736, 1.386, 7.225], [12.314, 10.449, 10.029], [8.962, 2.598, 12.043], [5.03, 4.53, 9.117], [2.688, 9.716, 10.855]], "Si": [[11.504, 3.192, 6.539], [3.868, 6.088, 7.958], [3.061, 11.765, 9.844], [12.163, 9.528, 7.975], [8.956, 1.104, 0.486], [5.389, 12.213, 9.701], [5.911, 7.151, 6.124], [4.694, 12.878, 6.253], [7.979, 0.66, 11.127], [8.455, 4.796, 5.532], [10.572, 10.295, 4.739], [2.256, 0.083, 13.208], [10.409, 8.442, 0.214], [4.731, 9.402, 11.851], [4.236, 6.02, 13.035]]}}, "structure_relaxed_by_dft": {"cubic_cell_side_angstrom": 13.379, "positions_angstrom": {"Ga": [[11.961, 12.565, 6.081], [4.833, 3.546, 6.231], [1.575, 1.323, 6.241], [4.489, 8.624, 2.346], [8.295, 8.743, 3.239], [1.71, 2.941, 2.708], [1.988, 11.322, 7.736], [3.946, 2.791, 0.454], [10.901, 11.823, 2.055], [2.075, 6.451, 1.936], [3.992, 0.786, 3.08], [9.332, 1.699, 7.99]], "Ge": [[12.996, 8.864, 13.208], [1.932, 9.715, 0.481], [9.249, 5.341, 2.159], [0.512, 6.896, 6.794], [7.27, 3.88, 1.377], [12.413, 7.862, 10.924]], "Se": [[10.626, 1.114, 5.706], [11.316, 0.59, 1.18], [10.621, 4.57, 5.201], [5.331, 10.246, 0.799], [10.162, 8.02, 4.521], [11.531, 7.224, 7.777], [1.858, 6.412, 12.896], [12.409, 11.212, 3.982], [8.179, 7.597, 1.146], [4.637, 6.252, 1.753], [1.598, 0.748, 3.838], [3.793, 6.281, 5.514], [10.409, 10.84, 6.997], [4.403, 0.345, 0.611], [2.088, 0.258, 10.916], [0.718, 4.995, 3.202], [11.004, 3.216, 8.759], [11.97, 7.167, 1.306], [10.925, 10.383, 0.102], [0.569, 9.56, 6.688], [0.277, 13.143, 7.608], [7.676, 6.407, 6.892], [0.485, 3.459, 6.422], [8.119, 12.638, 13.034], [4.666, 4.079, 12.009], [7.234, 5.091, 3.726], [5.512, 7.366, 11.578], [2.147, 8.687, 2.964], [5.027, 8.338, 7.968], [9.959, 7.531, 11.453], [4.16, 3.2, 2.859], [8.851, 11.262, 3.458], [1.755, 6.653, 8.895], [1.013, 12.025, 0.944], [6.625, 10.587, 10.76], [1.415, 2.353, 0.251], [8.204, 1.862, 2.496], [5.784, 13.327, 4.327], [6.345, 12.031, 7.546], [3.143, 11.271, 5.641], [5.876, 0.98, 10.53], [9.278, 13.218, 9.498], [6.073, 8.957, 4.318], [7.543, 2.624, 6.629], [3.691, 1.156, 7.4], [12.289, 10.249, 10.023], [8.904, 2.55, 12.22], [4.711, 4.483, 8.618], [2.931, 9.84, 11.002]], "Si": [[11.64, 3.054, 6.623], [3.76, 6.353, 7.904], [3.124, 11.822, 9.871], [12.109, 9.357, 8.009], [9.141, 1.08, 0.626], [5.462, 12.251, 9.662], [5.748, 7.358, 6.057], [4.654, 12.807, 6.215], [8.044, 0.655, 11.226], [8.358, 4.548, 5.666], [10.451, 10.198, 4.755], [2.197, 0.173, 13.224], [10.256, 8.116, 0.19], [5.001, 9.555, 12.002], [4.113, 6.108, 12.858]]}}, "run_times": ["a learned potential's quench at 0.5 K/ps in LAMMPS, 4 melts to a run, 4 runs (400 atoms): 5,948 to 6,018 s each on 4 vCPUs (AMD EPYC).", "a learned potential's quench of 6 small cells in LAMMPS (82 atoms): 525 s on 4 vCPUs (AMD EPYC).", "r²SCAN-D3 relaxation, 6 runs (76 to 82 atoms): 85 to 558 s each on 16 vCPUs (AMD EPYC).", "r²SCAN-D3 single point, 6 runs (76 to 82 atoms): 11 to 19 s each on 16 vCPUs (AMD EPYC, Intel Xeon).", "HSE06 single point, 6 runs (76 to 82 atoms): 27 to 45 s each on 16 vCPUs (AMD EPYC, Intel Xeon)."]}